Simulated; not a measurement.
{"formula": "Fr4AtBr3", "space_group": "Cmmm", "property": "effective masses", "method": {"name": "r²SCAN+rVV10 without spin–orbit coupling or phonons, as the bare bands' conductivity masses, averaged over each edge's carriers at 300 K", "program": "The DFT code and BoltzTraP2 26.3.1"}, "notes": ["A carrier's mass is the harmonic mean over directions.", "The distance to the next band is the least at one k-point, among the states within 0.1 eV of the edge.", "Spin–orbit coupling on its heavy atoms can change the masses markedly.", "Values are capped at 50 mₑ. A heavier mass is only rough, and the interpolation's noise can make it far too light.", "The remaining notes are on the crystal's structure and ground state.", "Nearly all the compounds of At and Fr from which the hull is built are copies of like elements' compounds, so a missing competing phase is likelier than usual.", "Spin–orbit coupling, left out unless a result names it, is strong in At. In our r²SCAN tests it raised four astatides' formation energies by 0.2 eV per At atom, lowered KAtF₄'s by as much, and narrowed the astatides' gaps by up to 0.9 eV.", "The gap in r²SCAN+rVV10 is typically 20 to 30% too narrow, by our tests.", "With spin–orbit coupling a gap in r²SCAN+rVV10 is usually too narrow, so it needn't be nearer the real one than the gap without."], "caution": "Some of these results are doubtful; see the notes after them.", "values": {"electron_mass_mₑ": 0.32, "electron_density_of_states_mass_mₑ": 0.32, "effective_density_of_conduction_states_at_300_K_per_cm3": 4.5e+18, "conduction_bottom_at": "Γ", "distance_to_the_next_conduction_band_eV": 0.92, "hole_mass_mₑ": 3.5, "hole_masses_by_direction_mₑ": {"along c": 1.4, "along a": 10, "along b": "over 50"}, "hole_density_of_states_mass_mₑ": 5.1, "effective_density_of_valence_states_at_300_K_per_cm3": 2.9e+20, "valence_top_at": "Γ", "distance_to_the_next_valence_band_eV": 0.05}, "structure": {"cell": {"a": 10.65, "b": 15.058, "c": 5.318}, "sites": [["Fr", "4g", 0.2335, 0, 0], ["Fr", "4j", 0, 0.2421, 0.5], ["At", "2c", 0.5, 0, 0.5], ["Br", "2d", 0, 0, 0.5], ["Br", "4e", 0.25, 0.25, 0]], "relaxed_in": "r²SCAN+rVV10", "starting_structure": "a guess, made by putting other elements into another crystal's structure, with its cell estimated from like compounds, by learned potentials and a fit to DFT's volumes"}, "ground_state": {"method": "r²SCAN+rVV10", "program": "dft", "energy_above_hull_meV_per_atom": 67, "magnetic_order": "none"}, "notes_on_the_results": {"notes": ["Holes, whose edge lies at Γ: 1.36 mₑ along c, 10.3 along a and 70 along b, with a harmonic mean of 3.55. Their density-of-states mass, with all bands and valleys, is 5.10 mₑ. At the edge's own wavevector, the next band lies 0.15 eV lower. Among the states within 0.1 eV of the edge, that vertical distance falls to about 0.05 eV."], "on_the_method": {"known_error": "We have no test on bands as narrow as its holes', whose masses depend strongly on the functional, and whose real carriers often hop as small polarons."}}, "run_times": {"this_property": ["r²SCAN+rVV10 single point with band energies, 2 runs (8 atoms, 32 k-points): 25 s (bands at 1 k-point) and 34 s (bands at 27 k-points) on 4 vCPUs (Intel Xeon).", "r²SCAN+rVV10 single point with band energies, 5 runs (8 atoms, 32 k-points): from 16 s (bands at 162 k-points) to 93 s (bands at 320 k-points) on 16 vCPUs, summing to 4.6 min.", "BoltzTraP2, band interpolation and Boltzmann transport (8 atoms, 4 bands, 449 irreducible k-points): 7 s on 4 vCPUs (AMD EPYC).", "Together these used 78 vCPU-minutes."]}}